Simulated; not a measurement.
{"formula": "Ti2Pt3Si4", "space_group": "Cmce", "property": "Bader charges", "method": {"name": "r²SCAN, with Bader's analysis of the density", "program": "our DFT code", "known_error": "In our tests on over 100 crystals, our DFT code's and VASP's mean charges of an element differed by 0.01 e in the median, and by about 0.3 e at most, in perchlorates, where our DFT code's match a calculation with all the electrons."}, "notes": ["Sites are numbered by element in the order of the structure's list, and are given only where an element's atoms differ by 0.05 e or more.", "A Bader charge is not an oxidation state: in a salt it's usually smaller, and in an alloy it also counts how the atoms share the space.", "Our own script averages the atoms' charges, and gives any maximum of the density on a bond between two like atoms of a non-metal or metalloid to those atoms.", "Electrons between the atoms, as in an electride, count as an atom's unless the density has a maximum there.", "The values leave out spin–orbit coupling."], "values": {"mean_charges_e": {"Ti": 1.33, "Pt": -1.84, "Si": 0.71}, "charges_of_unlike_sites_e": {"Pt1": -2.34, "Pt2": -1.58, "Si1": 0.47, "Si2": 0.95}, "mean_basin_volumes_Å3": {"Ti": 11.1, "Pt": 21.4, "Si": 11.6}}, "structure": {"cell": {"a": 5.373, "b": 14.142, "c": 7.007}, "sites": [["Ti", "8f", 0, 0.0893, 0.4052], ["Pt", "4a", 0, 0, 0], ["Pt", "8e", 0.25, 0.2648, 0.25], ["Si", "8e", 0.25, 0.4353, 0.25], ["Si", "8f", 0, 0.1736, 0.0285]], "relaxed_in": "r²SCAN", "starting_structure": "a guess, made by putting other elements into a known structure and scaling its cell"}, "ground_state": {"method": "r²SCAN", "program": "our DFT code", "energy_above_hull_meV_per_atom": 149, "magnetic_order": "none"}, "run_times": {"this_property": ["Our DFT code, r²SCAN single point with Bader charges (18 atoms, 320 k-points): 25 s on 16 vCPUs (AMD EPYC)."]}}